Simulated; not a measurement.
{"formula": "RbMgAsS3", "space_group": "P2_1/m", "property": "Bader charges", "method": {"name": "r²SCAN+rVV10, with Bader's analysis of the density", "program": "our DFT code", "known_error": "In our tests on over 100 crystals, our DFT code's and VASP's mean charges of an element differed by 0.01 e in the median, and by about 0.3 e at most, in perchlorates, where our DFT code's match a calculation with all the electrons."}, "notes": ["Sites are numbered by element in the order of the structure's list, and are given only where an element's atoms differ by 0.05 e or more.", "A Bader charge is not an oxidation state: in a salt it's usually smaller, and in an alloy it also counts how the atoms share the space.", "Our own script averages the atoms' charges, and gives any maximum of the density on a bond between two like atoms of a non-metal or metalloid to those atoms.", "The remaining notes are on the crystal's structure and ground state.", "The gap in r²SCAN+rVV10 is typically 20 to 30% too narrow, by our tests."], "structure": {"cell": {"a": 8.766, "b": 3.918, "c": 9.73, "beta": 109.34}, "sites": [["Rb", "2e", 0.2128, 0.25, 0.2436], ["As", "2e", 0.6639, 0.25, 0.1086], ["Mg", "2e", 0.1041, 0.25, 0.6151], ["S", "2e", 0.1419, 0.25, 0.8784], ["S", "2e", 0.5453, 0.25, 0.867], ["S", "2e", 0.807, 0.25, 0.4809]], "relaxed_in": "r²SCAN+rVV10", "starting_structure": "a guess, made by putting other elements into a known structure and scaling its cell"}, "values": {"mean_charges_e": {"Rb": 0.83, "Mg": 1.66, "As": 0.9, "S": -1.13}, "charges_of_unlike_sites_e": {"S1": -1.02, "S2": -0.76, "S3": -1.61}, "mean_basin_volumes_Å3": {"Rb": 27.7, "As": 17.3, "Mg": 6.1, "S": 33.3}}, "ground_state": {"method": "r²SCAN+rVV10", "program": "our DFT code", "energy_above_hull_meV_per_atom": 114, "magnetic_order": "none"}, "notes_on_the_results": {"notes": ["The basins leave out 4% of the cell, where the density is under 0.001 electrons per bohr³."]}, "run_times": {"this_property": ["Our DFT code, r²SCAN+rVV10 single point with Bader charges (12 atoms, 120 k-points): 5 s on 16 vCPUs (AMD EPYC)."]}}